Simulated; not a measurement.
{"property": "segregation of a dopant, solute or vacancy to a planar fault", "host": "Al3Sc", "host_structure": "L1₂", "fault": "coherent twin boundary on (1 1 1)", "guest": "Ti on a site of Sc", "series": ["Guests on sites of Sc at the coherent twin boundary on (1 1 1) in L1₂ Al3Sc"], "definition": "A segregation energy is that of the cell with the guest at a site, less that with it at the reference, 7.1 Å from the fault's middle. A negative one means that the fault binds the guest. The crystal is mirrored across the boundary.", "method": "r²SCAN, with plane waves and PAW, in a fixed periodic cell of 168 sites, in which the faults lie 16 Å apart and the guest 10.0 Å from its images. The learned potential PET-MAD, which knows no charge, relaxed 12 starts, with the guest or its neighbours pushed off each site. r²SCAN relaxed every atom, from each ideal site, keeping each start's symmetry. The plane waves faded out smoothly about a cutoff of 360 eV, with Gaussian smearing of 0.2 eV, and energies are taken to zero width. It was relaxed on 3×3×1 k-points, and its energy is on 7×7×2. The DFT code's search for lower electronic states ran on each final structure, on the coarser mesh, and included magnetic ones. PBEsol and RPBE repeated the main sites as single points on r²SCAN's structures, at 330 and 330 eV. The structures were scaled by 0.996 for PBEsol and 1.013 for RPBE, which brings the pure host to that functional's own volume. There is no spin–orbit coupling, and no vibration or temperature. Neighbours are listed out to 3.53 Å, or to 1.22 times the nearest one's distance if that is more.", "known_errors": "These segregation energies haven't been checked against measurements. Wider or longer cells, or denser k-meshes, moved the energies of ten substitutional solutes in nonmagnetic elemental metals by 0.005 eV (5%) on average, and at most by 0.02. Larger cells weren't tried in compounds. A search with three times the starts and no symmetry changed one of 13 cases drawn at random, none of them an interstitial, by over 0.01 eV. That was Ni in TiN, by 0.06, which can leave its site in several directions. A metal's expansion is an estimate, corrected by the finer mesh's stress and a guessed stiffness, and can differ by 0.05 Å from its relaxed structure's.", "doubts": ["Some of these results are doubtful; see the notes after them."], "segregation_energy_on_the_site_nearest_the_fault's_middle_eV": {"r2SCAN": 0.05, "PBEsol": 0.037, "RPBE": 0.037}, "agreement": "The methods agree on the sign. They span 0.013, or 31% of their mean size.", "lowest_site_near_the_fault": {"height_ang": -2.33, "segregation_energy_eV": {"r2SCAN": 0.037, "PBEsol": 0.028, "RPBE": 0.03}}, "sites": [{"height_ang": 0.0, "segregation_energy_eV": {"r2SCAN": 0.05, "PBEsol": 0.037, "RPBE": 0.037}, "r2SCAN": {"without_the_guest": {"neighbours_ang": "6 Al at 2.878, 6 Al at 2.891", "bader_charge_e": 1.27}, "neighbours_ang": "6 Al at 2.838, 6 Al at 2.856", "move_off_the_site_ang": 0.0, "bader_charge_e": 0.97, "segregation_on_the_coarser_mesh_eV": 0.042}}, {"height_ang": -2.33, "segregation_energy_eV": {"r2SCAN": 0.037, "PBEsol": 0.028, "RPBE": 0.03}, "r2SCAN": {"without_the_guest": {"neighbours_ang": "6 Al at 2.890, 3 Al at 2.898, 3 Al at 2.914", "bader_charge_e": 1.26}, "neighbours_ang": "3 Al at 2.824, 6 Al at 2.853, 3 Al at 2.890", "move_off_the_site_ang": 0.05, "bader_charge_e": 0.92, "segregation_on_the_coarser_mesh_eV": 0.045}}, {"height_ang": -4.69, "segregation_energy_eV": {"r2SCAN": 0.027}, "r2SCAN": {"without_the_guest": {"neighbours_ang": "3 Al at 2.878, 6 Al at 2.890, 3 Al at 2.896", "bader_charge_e": 1.26}, "neighbours_ang": "3 Al at 2.831, 9 Al at 2.857", "move_off_the_site_ang": 0.01, "bader_charge_e": 0.94, "segregation_on_the_coarser_mesh_eV": 0.02}}, {"height_ang": -7.06, "role": "the reference", "stands_at_eV": 0.0, "r2SCAN": {"without_the_guest": {"neighbours_ang": "9 Al at 2.889, 3 Al at 2.893", "bader_charge_e": 1.26}, "neighbours_ang": "6 Al at 2.846, 6 Al at 2.857", "move_off_the_site_ang": 0.0, "bader_charge_e": 0.94}}], "change_in_the_fault's_energy_for_each_percent_of_those_sites_mJ_per_m2": {"about": "It's an estimate for dilute guests spread at random, with no segregation. One part sums the energies on the 3 atomic planes of Sc nearest the fault, and is uncertain by about 0.4, from the reference alone. The other is from the fault's own stress, as each per cent changes the lattice by −0.034%, taken as alike along all axes.", "r2SCAN": 1.3, "its_parts": {"from_the_sites": 0.7, "from_the_lattice": 0.6}}, "relaxation_volume_at_the_reference_from_the_cell's_pressure_r2SCAN_ang3": -6.9, "clean_fault_r2SCAN": {"energy_mJ_per_m2": 72.7, "expansion_along_the_normal_ang": -0.05, "volume_for_each_site_ang3": 17.02}, "perfect_crystal_r2SCAN": {"space_group": "Pm-3m (221)", "unstrained_cell_to_which_the_indices_refer": {"a_ang": 4.087, "b_ang": 4.087, "c_ang": 4.087, "alpha": 90.0, "beta": 90.0, "gamma": 90.0}, "bulk_modulus_at_fixed_shape_and_sites_GPa": 94}, "structures_r2SCAN": {"about": "The atoms are those nearest the guest, in Å from it, with z along the fault's normal.", "cell_ang": [[8.669, -5.005, 0.0], [0.0, 10.01, 0.0], [0.0, 0.0, 32.951]], "at_a_height_of_0.0_ang": ["Ti 0.000 0.000 0.000", "Al -1.426 -0.823 -2.312", "Al 0.000 1.647 -2.312", "Al 1.426 -0.823 -2.312", "Al 1.426 -0.823 2.312", "Al 0.000 1.647 2.312", "Al -1.426 -0.823 2.312", "Al 1.365 2.509 0.000", "Al 2.855 -0.072 0.000", "Al -1.490 -2.437 0.000", "Al 1.490 -2.437 0.000", "Al -2.855 -0.072 0.000", "Al -1.365 2.509 0.000", "Sc 2.898 1.673 -2.323", "Sc 2.898 1.673 2.323", "Sc 0.000 -3.346 -2.323", "Sc 0.000 -3.346 2.323", "Sc -2.898 1.673 -2.323", "Sc -2.898 1.673 2.323", "Al -4.249 -2.453 0.000", "Al 0.000 4.906 0.000", "Al 4.249 -2.453 0.000", "Al 1.440 0.831 -4.681", "Al 0.000 -1.663 -4.681", "Al -1.440 0.831 -4.681", "Al -1.440 0.831 4.681", "Al 0.000 -1.663 4.681", "Al 1.440 0.831 4.681", "Al 4.328 -0.833 -2.334", "Al -2.885 -3.332 -2.334"], "at_the_reference": ["Ti 0.000 0.000 0.000", "Al 1.426 0.823 2.322", "Al 0.000 -1.647 2.322", "Al -1.426 0.823 2.322", "Al -1.429 -0.825 -2.319", "Al 0.000 1.650 -2.319", "Al 1.429 -0.825 -2.319", "Al 2.857 -0.001 0.001", "Al 1.427 2.475 0.001", "Al 1.429 -2.473 0.001", "Al -1.429 -2.473 0.001", "Al -1.427 2.475 0.001", "Al -2.857 -0.001 0.001", "Sc 2.896 1.672 -2.351", "Sc 0.000 -3.344 -2.351", "Sc -2.896 1.672 -2.351", "Sc -2.896 -1.672 2.364", "Sc 2.896 -1.672 2.364", "Sc 0.000 3.344 2.364", "Al -1.440 -0.831 4.697", "Al 0.000 1.662 4.697", "Al 1.440 -0.831 4.697", "Al 1.442 0.833 -4.702", "Al 0.000 -1.665 -4.702", "Al -1.442 0.833 -4.702", "Al 4.326 -0.837 -2.344", "Al -2.888 -3.328 -2.344", "Al -1.438 4.165 -2.344", "Al 1.438 4.165 -2.344", "Al 2.888 -3.328 -2.344"]}, "notes_on_the_results": {"doubts": ["The two farthest sites differ by 0.027 eV, or 54% of the largest energy near the fault, so the reference is that uncertain."]}, "run_times": ["r²SCAN relaxation of the perfect crystal, in the DFT code (4 atoms): 14 s on 8 vCPUs (AMD EPYC).", "a search of a boundary's structures on the learned potential PET-MAD (56 atoms): 54 s on 16 vCPUs (AMD EPYC).", "r²SCAN relaxation of a fault, with single points of it and of the perfect crystal, in the DFT code (56 atoms): 358 s on 16 vCPUs (AMD EPYC).", "a search of a guest's sites and forms on the learned potential PET-MAD (168 atoms): 63 s on 16 vCPUs (AMD EPYC).", "r²SCAN runs of the wide cell without a guest, in the DFT code, 2 runs (168 atoms): 47 to 114 s each on 16 vCPUs (AMD EPYC, Intel Xeon).", "r²SCAN relaxation and single point of a guest at one site, in the DFT code, 4 runs (168 atoms): 420 to 770 s each on 32 vCPUs (AMD EPYC 9755, Intel Xeon).", "PBEsol search for the perfect crystal's volume, in the DFT code (4 atoms): 5 s on 8 vCPUs (AMD EPYC).", "PBEsol single points on r²SCAN's structures, in the DFT code, 3 runs (168 atoms): 196 to 334 s each on 16 vCPUs (AMD EPYC, AMD EPYC 9755, Intel Xeon 6975P-C).", "RPBE search for the perfect crystal's volume, in the DFT code (4 atoms): 6 s on 8 vCPUs (AMD EPYC).", "RPBE single points on r²SCAN's structures, in the DFT code, 3 runs (168 atoms): 125 to 419 s each on 16 vCPUs (AMD EPYC, Intel Xeon, Intel Xeon 6975P-C)."]}